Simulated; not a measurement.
{"property": "nucleation of a metal on a surface: a small cluster, flat against heaped", "metal": "Cu", "atoms": 5, "substrate": "bare Si(100), with buckled dimers (p(2×2))", "series": ["Cu clusters on bare Si(100), with buckled dimers (p(2×2)), by the number of atoms", "Clusters of 5 atoms on bare Si(100), with buckled dimers (p(2×2)), by the metal", "Clusters of 5 Cu atoms, by the substrate"], "slab": "The slab was cut from the bulk crystal, with 7 atomic layers and an H-capped back. The lowest 2 layers and their H are held. Its cell has 72 atoms. The p(2×2) buckling stands in for the real face's closely related c(4×2).", "method": "Plane-wave PAW DFT, with a dipole correction, a 2×2 k-mesh shifted off Γ and 0.03 eV of Gaussian smearing, from which the energies are extrapolated to none. r²SCAN+rVV10 (cutoff 510 eV) chose the structures. PBEsol (510 eV) and rev-vdW-DF2 (510 eV) relaxed those again wherever they give a value, with no wider search. All are on r²SCAN+rVV10's lattice. In the DFT code each final energy had a search for lower electronic states with collinear spins, which doesn't try every magnetic order. There is no spin–orbit, zero-point or thermal term, and no vibrations were calculated. The free atom is in each method's lowest state, which needn't be the real atom's.", "search": "The learned potentials PET-MAD-S v1.6.0 and PET-OMat-S v1.0.0 (with D3) and a third one relaxed 550 random, grown and altered starts, some of them as deep as the lone adatom, and any that split or came within 4.3 Å of its periodic image was dropped. r²SCAN+rVV10 at 450 eV on a 1×1 k-mesh shifted off Γ began to relax 38 of their low structures, and went on with 6, of which 3 had the full settings. A potential also chose some of the relaxations' steps, but every structure here ends on DFT's own forces (at most 0.06 eV/Å, or 0.08 in the other relaxed methods). HSE06+D3(BJ)'s values for the lone adatom are from another structure, which another search had chosen, and which is 0.10 eV lower in that method. The lone adatom was relaxed from a structure that another search had found.", "definitions": "A cluster is heaped if an atom sits on top of others, or stands over 1.2 Å above one and clearly further from the slab, so an upright one counts. Any other is called flat, and can be tilted, puckered or even three-dimensional. Either may be a saddle. One under which a bond of the slab has parted counts apart, as reacted. Reactions, alloying and defects weren't searched for. But for their difference, the energies are of the lower of flat and heaped, and a positive binding is a gain.", "known_errors": "This method missed our own marks against measurements. In r²SCAN+rVV10, dimers' binding on metals had a median error of 47% (0.09 eV; always guessing the measured median gives 34%), too strong in 6 of 14, with the right sign in 10 of 11 changes over 0.1 eV. Lone atoms' binding, nearly all on metals, had a median error of 26% (0.53 eV; always guessing the measured median gives 15%), too strong in 21 of 26, with the right sign in 48 of 62 changes over 0.1 eV. Whether the flat cluster of six is the lower gave the observed wetting in 50 of 59 pairs, and wrongly said 'wets' in 9 and 'does not wet' in 0, while guessing that metals alone are wetted gets 50. No nitride, silica or passivated face was among these. A search of twice the effort from another seed, on 25 random pairs of this sort, ended over 0.1 eV lower for 8 of 129 structures and as much higher for 1 (by at most 1.2 eV, or 11% of that one's binding against free atoms). It found 6 forms that the first hadn't, and missed 3. With a denser mesh (and a metal one layer thicker) or a wider sheet, the binding per atom of 12 clusters of four against free atoms moved by at most 0.09 eV (2%). Heaped less flat moved by at most 0.11 eV (10% of its mean size), but for one case whose new search missed the lowest heap, by 2.0 eV.", "doubts": ["Some of these results are doubtful; see the notes after them."], "note": "Its heaped form reaches 2.5 Å deeper than the flat one, into the surface or a hollow of it, and so isn't a mound on top.", "energies_eV": {"heaped less flat, for the whole cluster (positive if flat is lower)": {"r²SCAN+rVV10": 0.29, "PBEsol": 0.18, "rev-vdW-DF2": 0.36}, "binding per atom, against lone adatoms": {"r²SCAN+rVV10": 0.13, "PBEsol": -0.19, "rev-vdW-DF2": 0.21}, "binding of the last atom, against a lone adatom": {"r²SCAN+rVV10": 0.0, "PBEsol": -0.04, "rev-vdW-DF2": 0.28}, "energy per atom over the bulk metal": {"r²SCAN+rVV10": 0.45, "PBEsol": 0.49, "rev-vdW-DF2": 0.44}, "binding per atom, against free atoms": {"r²SCAN+rVV10": 3.68, "PBEsol": 3.58, "rev-vdW-DF2": 3.16}, "binding against two clusters, of 3 and 2 atoms": {"r²SCAN+rVV10": 0.42, "PBEsol": 0.54, "rev-vdW-DF2": 0.44}}, "agreement_on_the_sign": {"heaped less flat, for the whole cluster (positive if flat is lower)": "all 3 methods agree", "binding per atom, against lone adatoms": "the methods disagree"}, "reacted_over_the_lowest_intact_in_r²SCAN+rVV10_eV": -0.14, "structures_in_r²SCAN+rVV10": {"surface_cell_ang": [[10.87, 0.0], [0.0, 10.87]], "flat": {"shape": "planar", "raised_atoms": 0, "distances_between_neighbours_ang": [2.38, 2.4, 2.42, 2.43, 2.53, 2.59], "each_atom's_nearest_in_the_slab_ang": ["Si 2.37, Si 2.39, Si 2.40", "Si 2.33, Si 2.37, Si 2.44", "Si 2.52, Si 2.59", "Si 2.50, Si 2.50", "Si 2.28, Si 2.31, Si 2.43"], "heights_over_the_clean_slab's_highest_atom_but_H_ang": [0.62, 0.64, 0.61, 0.56, 0.82], "largest_move_of_a_slab_atom_but_H_ang": 0.7, "atoms'_Hirshfeld_moments_muB": [0.0, 0.0, 0.0, 0.0, 0.0], "moment_of_the_cell_muB": 1.0, "highest_filled_and_lowest_empty_level_on_the_mesh_from_the_vacuum_eV": [-5.0, -4.42], "binding_within_the_cluster_lifted_off_and_frozen_eV": 7.95, "binding_of_that_frozen_cluster_to_the_slab_eV": 10.47, "distance_to_its_periodic_image_ang": 6.0, "atoms_from_its_middle_ang": ["Cu 1.20 -0.12 -0.03", "Cu -0.62 1.72 -0.01", "Cu -1.16 -0.65 -0.04", "Cu 1.70 2.23 -0.09", "Cu -1.13 -3.17 0.17"], "nearest_slab_atoms_ang": ["Si -1.76 -5.19 -0.68", "Si 0.66 -2.24 -0.96", "Si -2.68 1.15 -0.93", "Si 3.33 0.49 -0.86", "Si -0.04 3.85 -0.88", "Si 1.75 -0.56 -2.32", "Si -0.99 -3.45 -2.24", "Si -1.10 2.26 -2.34", "Si -3.84 -0.54 -2.10"]}, "heaped": {"shape": "three-dimensional", "raised_atoms": 1, "distances_between_neighbours_ang": [2.37, 2.39, 2.4, 2.41, 2.64, 2.67], "each_atom's_nearest_in_the_slab_ang": ["Si 2.34, Si 2.36, Si 2.46", "Si 2.35, Si 2.36, Si 2.38, Si 2.41, Si 2.42, Si 2.45", "Si 2.34, Si 2.36, Si 2.45", "Si 2.49, Si 2.50", "Si 2.50, Si 2.51"], "heights_over_the_clean_slab's_highest_atom_but_H_ang": [0.71, -1.98, 0.66, 0.51, 0.53], "largest_move_of_a_slab_atom_but_H_ang": 0.78, "atoms'_Hirshfeld_moments_muB": [0.0, 0.0, 0.0, 0.0, 0.0], "moment_of_the_cell_muB": 1.0, "highest_filled_and_lowest_empty_level_on_the_mesh_from_the_vacuum_eV": [-4.97, -4.48], "binding_within_the_cluster_lifted_off_and_frozen_eV": 7.68, "binding_of_that_frozen_cluster_to_the_slab_eV": 10.45, "distance_to_its_periodic_image_ang": 8.0, "atoms_from_its_middle_ang": ["Cu -1.10 0.50 0.62", "Cu 0.57 1.69 -2.06", "Cu 0.80 -1.34 0.57", "Cu 1.24 1.01 0.43", "Cu -1.51 -1.87 0.45"], "nearest_slab_atoms_ang": ["Si 2.84 -0.72 -0.39", "Si -3.18 -0.13 -0.24", "Si 2.69 2.43 -2.76", "Si 0.27 -3.47 -0.28", "Si -0.53 2.64 -0.21", "Si -1.67 0.96 -1.73", "Si 1.24 0.99 -4.28", "Si 1.23 3.93 -1.44", "Si 1.25 -1.87 -1.77", "Si -0.18 -0.46 -2.98", "Si -1.43 -4.54 -1.52"]}, "reacted": {"shape": "planar", "distances_between_neighbours_ang": [2.37, 2.41, 2.41, 2.43, 2.44, 2.56], "each_atom's_nearest_in_the_slab_ang": ["Si 2.38, Si 2.49, Si 2.55", "Si 2.36, Si 2.39, Si 2.41", "Si 2.38, Si 2.39, Si 2.41", "Si 2.52, Si 2.52", "Si 2.32, Si 2.36, Si 2.43, Si 2.54"], "heights_over_the_clean_slab's_highest_atom_but_H_ang": [0.69, 0.66, 0.64, 0.56, 0.46], "slab_bonds_parted": {"Si–Si": 1}, "largest_move_of_a_slab_atom_but_H_ang": 1.3, "atoms'_Hirshfeld_moments_muB": [0.0, 0.0, 0.0, 0.0, 0.0], "moment_of_the_cell_muB": 1.0, "highest_filled_and_lowest_empty_level_on_the_mesh_from_the_vacuum_eV": [-4.91, -4.51], "distance_to_its_periodic_image_ang": 6.3, "atoms_from_its_middle_ang": ["Cu -1.06 -0.68 0.09", "Cu -0.45 1.68 0.05", "Cu 1.31 -0.18 0.04", "Cu 1.87 2.17 -0.04", "Cu -1.66 -3.00 -0.14"], "nearest_slab_atoms_ang": ["Si -1.65 -5.26 -0.64", "Si -2.51 1.07 -0.92", "Si -0.81 -3.62 -2.26", "Si 3.47 0.38 -0.78", "Si -3.02 -1.25 -1.15", "Si 0.67 -2.29 -0.86", "Si 0.13 3.84 -0.80", "Si -0.89 2.20 -2.26", "Si 1.89 -0.70 -2.24", "Si -2.23 -2.07 -3.30", "Si 4.55 2.05 -2.05"]}}, "lone_adatom": {"binding_against_the_free_atom_eV": {"r²SCAN+rVV10": 3.56, "PBEsol": 3.77, "rev-vdW-DF2": 2.95}, "in_r²SCAN+rVV10": {"each_atom's_nearest_in_the_slab_ang": ["Si 2.32, Si 2.32, Si 2.32, Si 2.36, Si 2.36, Si 2.37"], "heights_over_the_clean_slab's_highest_atom_but_H_ang": [-2.16], "largest_move_of_a_slab_atom_but_H_ang": 0.94, "bader_charge_e": -0.3, "atoms'_Hirshfeld_moments_muB": [0.0], "moment_of_the_cell_muB": 0.0, "work_function_eV": 4.86}}, "free_atom's_unpaired_electrons": {"r²SCAN+rVV10": 1.0, "PBEsol": 1.0, "rev-vdW-DF2": 1.0, "HSE06+D3(BJ)": 1.0}, "bulk_metal_cohesive_energy_eV": {"r²SCAN+rVV10": 4.14, "PBEsol": 4.08, "rev-vdW-DF2": 3.6}, "clean_slab_in_r²SCAN+rVV10": {"band_edges_from_the_vacuum_on_a_2x2_mesh_through_Gamma_eV": [-5.36, -4.98]}, "other_runs": "Those of the lone adatom, the clean slab and the other references are in this pair's record of two atoms, and each smaller cluster's in its own.", "notes_on_the_results": {"doubts": ["Under the lone adatom, a slab atom over 4.5 Å away moved by 0.8 Å, so its energy may include a change of the surface itself.", "The lone adatom lies 2.2 Å below the slab's highest atom but H, and so in the surface or a hollow of it.", "An atom of the heaped cluster of 4 lies 1.9 Å below the slab's highest atom but H, and so in the surface or a hollow of it.", "An atom of the heaped cluster lies 2.0 Å below the slab's highest atom but H, and so in the surface or a hollow of it.", "In r²SCAN+rVV10 the lone adatom has sunk into the surface, while 5 of the 5 atoms of the cluster that the energies use lie over 1.5 Å higher. So its bindings against lone adatoms include the cost of bringing those up, and don't say how atoms bind when they meet on top of the surface.", "The lone adatom is only metastable. A separate search found one that stretches or opens a bond of the surface, and is more strongly bound by 0.15 eV in PBEsol (4% of its binding) and 0.18 eV in r²SCAN+rVV10 (5% of its binding).", "With 5 Cu a reacted structure lies lower in r²SCAN+rVV10, so the intact ones that the energies use are only metastable.", "The program questioned the state or energy of the lone adatom in HSE06+D3(BJ) (dispersion_reference_change) and the clean slab in HSE06+D3(BJ) (dispersion_reference_change)."]}, "run_times": ["relaxations with a learned potential, and not DFT, 5 runs (77 atoms): 1 to 23 s each on one shared H100.", "search for a cluster's structures on the learned potential PET-MAD-S v1.6.0 (77 atoms): 552 s on 8 vCPUs (AMD EPYC).", "search for a cluster's structures on the learned potential PET-OMat-S v1.0.0 (77 atoms): 232 s on 8 vCPUs (Intel Xeon).", "r²SCAN+rVV10 points of a first look at a cluster, in the DFT code, 10 runs (77 atoms): 51 to 145 s each on 8 vCPUs (AMD EPYC, Intel Xeon).", "r²SCAN+rVV10 points of a first look at a cluster (first steps chosen on PET-MAD-S v1.6.0, corrected to them), in the DFT code, 8 runs (77 atoms): 118 to 237 s each on 8 vCPUs (Intel Xeon).", "r²SCAN+rVV10 points of a first look at a cluster (first steps chosen on PET-OMat-S v1.0.0, corrected to them), in the DFT code, 6 runs (77 atoms): 104 to 196 s each on 8 vCPUs (Intel Xeon).", "r²SCAN+rVV10 points that relax a cluster (first steps chosen on PET-OMat-S v1.0.0, corrected to them), in the DFT code, 4 runs (77 atoms): 77 to 204 s each on 8 vCPUs (AMD EPYC, Intel Xeon).", "r²SCAN+rVV10 points that relax a cluster (first steps chosen on PET-MAD-S v1.6.0, corrected to them), in the DFT code (77 atoms): 341 s on 8 vCPUs (AMD EPYC).", "r²SCAN+rVV10 points that relax a cluster, in the DFT code (77 atoms): 56 s on 8 vCPUs (AMD EPYC).", "r²SCAN+rVV10 points that relax a cluster, with the search for lower states (first steps chosen on PET-MAD-S v1.6.0, corrected to them), in the DFT code (77 atoms): 532 s on 16 vCPUs (Intel Xeon).", "r²SCAN+rVV10 points that relax a cluster, with the search for lower states (first steps chosen on PET-OMat-S v1.0.0, corrected to them), in the DFT code, 2 runs (77 atoms): 193 to 213 s each on 16 vCPUs (AMD EPYC).", "search for a cluster's structures at the lone adatom's depth, on the learned potential PET-MAD-S v1.6.0, 2 runs (77 atoms): 173 to 181 s each on 16 vCPUs (Intel Xeon).", "search for a cluster's structures at the lone adatom's depth, on the learned potential PET-OMat-S v1.0.0, 2 runs (77 atoms): 138 to 163 s each on 16 vCPUs (Intel Xeon).", "r²SCAN+rVV10 points of a first look at a cluster (first steps chosen on PET-MAD-S v1.6.0, corrected to them), in the DFT code, 6 runs (77 atoms): 18 to 31 s each on one H100.", "r²SCAN+rVV10 points of a first look at a cluster (first steps chosen on PET-OMat-S v1.0.0, corrected to them), in the DFT code, 8 runs (77 atoms): 17 to 32 s each on one H100.", "PBEsol points that relax a cluster, with the search for lower states (first steps chosen on PET-MAD-S v1.6.0, corrected to them), in the DFT code (77 atoms): 156 s on 16 vCPUs (AMD EPYC).", "rev-vdW-DF2 points that relax a cluster, with the search for lower states (first steps chosen on PET-MAD-S v1.6.0, corrected to them), in the DFT code (77 atoms): 382 s on 16 vCPUs (Intel Xeon).", "r²SCAN+rVV10 single points of a cluster lifted off its slab, with the search for lower states, in the DFT code, 2 runs (5 atoms): 74 to 90 s each on 8 vCPUs (AMD EPYC).", "PBEsol points that relax a cluster, with the search for lower states (first steps chosen on PET-OMat-S v1.0.0, corrected to them), in the DFT code (77 atoms): 685 s on 16 vCPUs (Intel Xeon).", "rev-vdW-DF2 points that relax a cluster, with the search for lower states (first steps chosen on PET-OMat-S v1.0.0, corrected to them), in the DFT code (77 atoms): 313 s on 16 vCPUs (Intel Xeon)."]}